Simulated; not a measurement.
{"reaction": "SiCl3(CH2CH2CH3) + Si(OCH3)(OSiH3)3 → SiCl2(OCH3)(CH2CH2CH3) + SiCl(OSiH3)3", "site": "Si(OCH3)(OSiH3)3 stands for a methoxy group. The surface is silica.", "what": "Exchange. It breaks Si–Cl and Si–O, and makes Si–O and Si–Cl.", "about": "In area-selective deposition, unwanted growth often starts at a few sites or flaws of the surface that should stay bare. This is one first reaction at such a site, of a precursor, a fragment of one, an inhibitor, a co-reactant or a by-product. The second reactant is a small molecule that stands for one site of a surface, and its other groups only cap the bonds that would go on into the solid. It's free in the gas, so it lacks the solid's stiffness, crowding and neighbouring sites, and a cap that bends round and binds can set a value or a trend. Each molecule is taken as a monomer, though some dimerise, as many of Al's do. The entropies and rates are those of two free molecules, so they don't give a chance of sticking to a surface. The reaction was listed by rule, so the same pair may react faster in another way, and its molecules may never have been made. A complex may be held by a cap, and needn't be the lowest. Formulas show which atoms were joined at the start, and no multiple bonds.", "method": {"program": "PySCF 2.15.1, in Gaussian basis sets with density fitting. Elements beyond Kr have scalar-relativistic core potentials, and lighter ones no relativity.", "search": "The learned potential OrbMol-v2 searched each molecule's shapes, conformers and spins. It sought the path from random guesses with the bonds half made, and by drawing the free molecules together, and followed each saddle down on both sides. Isomers of one complex are taken to interconvert freely.", "structures": "The lowest few forms of each molecule and the lowest path's saddles were relaxed in ωB97X-D3(BJ), in def2-TZVP with def2-SVP on C and H. So were that path's intermediates, and the reactants' complex and the deepest one where the potential binds them by over 34 kJ/mol, in one whole spin. That functional also gave the harmonic vibrations (by finite differences), the dipoles, the Mayer bond orders and the Hirshfeld charges, whose free atoms are spherical, spin-restricted Hartree–Fock ones.", "energies": "Single points on those structures in def2-TZVPD, with no counterpoise correction. ωB97M-V is the main method, and each molecule has the spin that is lowest in it. Open shells are unrestricted, and so is a singlet saddle, pair's complex or molecule with a partly filled d shell, where ωB97X-D3(BJ) finds that lower. Those states were tested for stability only in that functional, from which the others start. The d⁰ molecules of Cr, Ru and Os were tested too, unless a doubt says otherwise, but are taken as open shells only where all four functionals prefer that by 8 kJ/mol or more, since exact exchange favours it. Other singlet molecules are restricted and untested. r²SCAN has no exact exchange, and usually puts barriers too low. Spin–orbit coupling is left out, but for the levels of free O, OH and halogen atoms, which are from separate first-order PBE0 runs in our DFT code.", "CCSD(T)": "On restricted Hartree–Fock orbitals with a frozen core, in def2-TZVPP, plus MP2's change on going to def2-QZVPP. It isn't extrapolated to a complete basis. Transition metals' outer s and p shells, and the d shells of Ga to Br and In to I, are correlated in these valence bases with no counterpoise correction, which overbinds their saddles and complexes (by up to 26 kJ/mol, or 39%, in a few tests in MP2).", "thermal_terms": "Ideal gases at 1 bar, of rigid rotors with unscaled harmonic vibrations, each in one conformer. The entropy of modes under about 100 cm⁻¹ is damped by Grimme's formula. All the methods share these terms.", "rates": "Transition-state theory from the free reactants over each saddle, with Eckart's tunnelling. That is in series with their meeting, as hard spheres 5 Å across, and with the products' parting, by detailed balance with such a meeting (or for a single product, with its falling apart at kT/h). They're forward rates, in the limit of high pressure, with any complex in a steady state. An error of 10 kJ/mol changes one eightfold at 300 °C. The shared entropies' error can be tenfold too, and isn't in the spread."}, "known_errors": ["Against measurements on small molecules, ωB97M-V missed three of our five marks. Its reaction enthalpies are off by 7 kJ/mol on average (8%) in 27 cases with no transition metal, which passed, and by 20 (24%) in 14 with one, which missed. Its 16 rates of abstraction are off threefold on average, which passed. Its 12 other rates are off twentyfold, and their changes between like cases by 106%, which missed. The worst are its only two of transition metals: Ti(NMe2)4 with NH3 is ten million times too slow, for no known reason, and Fe(CO)4 with H2, which changes spin, 20,000 times too fast. Its 20 activation energies are off by 7 kJ/mol (42%), which missed. In that order CCSD(T), which lacks that Ti case, is off by 6%, 16%, elevenfold, eightfold and 21%. Four more cases have no calculated rate. Nearly all the rates are of silanes and germanes, and none is of Mo, W, Ru, Rh or Ir, nor of an exchange between centres, a silylation, an addition to an oxo or a transfer of O.", "In 47 random cases with a rate, most of them small, a separate search from other random starts gave one over ten times higher in 1 (2%), by 300,000 times, and over ten times lower in 2.", "DFT refines only the potential's lowest saddle for a stage, unless that fails. ", "No site's model was checked against a measurement on a surface. So a small difference between two sites may be chance."], "molecules": {"SiCl3(CH2CH2CH3)": {"spin": "singlet", "reacting_bonds": ["Si–Cl 2.04 Å, order 1.20"], "charges_e": ["Si +0.36"], "dipole_D": 2.25, "symmetry_number": 1}, "Si(OCH3)(OSiH3)3": {"spin": "singlet", "reacting_bonds": ["Si–O 1.62 Å, order 1.24"], "charges_e": ["Si +0.60"], "dipole_D": 1.13, "symmetry_number": 1}, "SiCl2(OCH3)(CH2CH2CH3)": {"spin": "singlet", "reacting_bonds": ["Si–O 1.62 Å, order 1.26"], "charges_e": ["Si +0.42"], "dipole_D": 1.22, "symmetry_number": 1}, "SiCl(OSiH3)3": {"spin": "singlet", "reacting_bonds": ["Si–Cl 2.06 Å, order 1.12"], "charges_e": ["Si +0.57"], "dipole_D": 0.12, "symmetry_number": 3}}, "reaction_enthalpy_at_298_K_kJ_mol": {"ωB97M-V": -5.9, "PW6B95-D3(BJ)": -5.3, "PBE0-D3(BJ)": -4.9, "r²SCAN-D4": -5.6, "CCSD(T)": -5.6, "range": "1.0 kJ/mol, of values near zero", "signs": "agree"}, "of_which_zero_point_kJ_mol": 0.2, "reaction_entropy_at_298_K_J_mol_K": -6.7, "ωB97M-V_reaction_free_energy_at_1_bar_kJ_mol": {"100 °C": -3.3, "200 °C": -2.4, "300 °C": -1.6, "400 °C": -0.7}, "paths": [{"whole_spin": "singlet", "tries": 224, "path": "The lowest found. A lower one may exist.", "stages": [{"saddle_between": "the reactants' complex and the products' complex, by descents on the potential, whose saddle is like this one", "imaginary_mode_cm-1": "89i", "enthalpy_over_the_free_reactants_at_298_K_kJ_mol": {"ωB97M-V": 85.1, "PW6B95-D3(BJ)": 81.1, "PBE0-D3(BJ)": 91.5, "r²SCAN-D4": 97.2, "range": "16.1 kJ/mol, 18% of their mean size", "signs": "agree"}, "of_which_zero_point_kJ_mol": 10.5, "entropy_at_298_K_J_mol_K": -260.5, "parting": ["Si–Cl 2.64 Å, order 0.36", "Si–O 1.81 Å, order 0.69"], "forming": ["Si–O 1.75 Å, order 0.82", "Si–Cl 2.48 Å, order 0.50"], "charge_on_the_first_reactants_atoms_e": -0.02, "structure_Å": "C 0.00 0.00 0.00; H -0.47 0.77 0.63; H -0.80 -0.51 -0.56; H 0.65 0.50 -0.73; C 0.79 -1.00 0.85; H 1.60 -0.48 1.37; H 1.27 -1.74 0.19; C -0.11 -1.72 1.87; H -0.55 -0.97 2.56; H -0.93 -2.25 1.38; Si 0.82 -2.86 2.99; Cl -0.09 -3.80 4.55; Cl -0.16 -4.80 1.51; Cl 1.99 -1.46 4.04; C 3.32 -4.07 3.25; H 4.07 -3.28 3.11; H 2.95 -4.09 4.29; H 3.71 -5.05 2.96; O 2.17 -3.79 2.38; Si 2.21 -4.66 0.79; O 3.78 -4.20 0.57; Si 4.49 -3.48 -0.72; H 3.92 -2.12 -0.95; H 5.94 -3.34 -0.40; H 4.34 -4.29 -1.95; O 2.35 -6.24 1.06; Si 1.44 -7.52 1.58; H 1.02 -7.31 2.99; H 2.34 -8.69 1.52; H 0.27 -7.75 0.71; O 1.61 -4.06 -0.59; Si 0.22 -4.13 -1.50; H -0.35 -5.50 -1.50; H -0.77 -3.13 -1.04; H 0.65 -3.77 -2.87"}], "lowest_complexes_found": [{"what": "the products' complex", "enthalpy_over_the_free_reactants_at_298_K_kJ_mol": {"ωB97M-V": -37.6, "PW6B95-D3(BJ)": -41.5, "PBE0-D3(BJ)": -33.8, "r²SCAN-D4": -31.6, "range": "9.9 kJ/mol, 27% of their mean size", "signs": "agree"}, "entropy_at_298_K_J_mol_K": -211.8, "parting": ["Si–Cl 4.48 Å, order 0.00", "Si–O 3.38 Å, order 0.00"], "forming": ["Si–O 1.63 Å, order 1.16", "Si–Cl 2.05 Å, order 1.11"], "charge_on_the_first_reactants_atoms_e": 0.04}, {"what": "the reactants' complex", "enthalpy_over_the_free_reactants_at_298_K_kJ_mol": {"ωB97M-V": -27.7, "PW6B95-D3(BJ)": -32.2, "PBE0-D3(BJ)": -26.7, "r²SCAN-D4": -22.8, "range": "9.4 kJ/mol, 34% of their mean size", "signs": "agree"}, "entropy_at_298_K_J_mol_K": -202.8, "parting": ["Si–Cl 2.04 Å, order 1.14", "Si–O 1.63 Å, order 1.20"], "forming": ["Si–O 3.64 Å, order 0.00", "Si–Cl 3.78 Å, order 0.00"], "charge_on_the_first_reactants_atoms_e": 0.09}]}], "rates": {"°C": [100, 200, 300, 400], "log10_rate_constant_cm3_per_molecule_and_s": {"ωB97M-V": [-31.8, -28.9, -27.0, -25.6], "PW6B95-D3(BJ)": [-31.2, -28.5, -26.6, -25.3], "PBE0-D3(BJ)": [-32.7, -29.6, -27.6, -26.1], "r²SCAN-D4": [-33.5, -30.3, -28.1, -26.5], "range": [2.3, 1.8, 1.5, 1.2]}, "ωB97M-V_log10_chance_per_collision": [-22.1, -19.3, -17.4, -16.1], "ωB97M-V_limited_at_300_°C_by": "a saddle", "ωB97M-V_tunnelling_factor_at_the_highest_saddle": [1.0, 1.0, 1.0, 1.0]}, "doubts": ["Some of these results are doubtful; see the notes after them."], "notes_on_the_results": {"doubts": ["On the potential the singlet saddle's descent towards the reactants stops in a strained form, about 59 kJ/mol over them. The way between the two wasn't sought, so the barrier may be higher."]}, "run_times": ["search over shapes, conformers and spins, with the learned potential OrbMol-v2, 4 runs (14 to 21 atoms): 38 to 102 s each on 4 vCPUs (AMD EPYC, Intel Xeon).", "ωB97X-D3(BJ) relaxations and vibrations, and single points in four functionals, in PySCF, 2 runs (14 to 18 atoms): 528 to 911 s each on 8 vCPUs (AMD EPYC).", "ωB97X-D3(BJ) relaxations and vibrations, and single points in four functionals, in PySCF, 2 runs (17 to 21 atoms): 846 to 1,387 s each on 16 vCPUs (AMD EPYC).", "search for a reaction's path, with the learned potential OrbMol-v2, 2 runs (35 atoms): 1,839 to 2,244 s each on 16 vCPUs (AMD EPYC).", "ωB97X-D3(BJ) saddle search and vibrations, and single points in four functionals, in PySCF (35 atoms): 7,423 s on 32 vCPUs (Intel Xeon).", "ωB97X-D3(BJ) relaxation of a complex, its vibrations, and single points in four functionals, in PySCF, 2 runs (35 atoms): 7,029 to 9,634 s each on 32 vCPUs (AMD EPYC).", "CCSD(T) in a triple-zeta basis, and MP2 in that and a quadruple-zeta one, in PySCF (14 atoms): 1,480 s on 16 vCPUs (Intel Xeon).", "CCSD(T) in a triple-zeta basis, and MP2 in that and a quadruple-zeta one, in PySCF, 3 runs (17 to 21 atoms): 2,468 to 4,379 s each on 32 vCPUs (AMD EPYC)."]}